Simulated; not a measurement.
{"formula": "LuCu3Al2", "space_group": "Cmmm", "property": "Bader charges", "method": {"name": "r²SCAN, with Bader's analysis of the density", "program": "our DFT code", "known_error": "In our tests on over 100 crystals, our DFT code's and VASP's mean charges of an element differed by 0.01 e in the median, and by about 0.3 e at most, in perchlorates, where our DFT code's match a calculation with all the electrons."}, "notes": ["Sites are numbered by element in the order of the structure's list, and are given only where an element's atoms differ by 0.05 e or more.", "A Bader charge is not an oxidation state: in a salt it's usually smaller, and in an alloy it also counts how the atoms share the space.", "Our own script averages the atoms' charges, and gives any maximum of the density on a bond between two like atoms of a non-metal or metalloid to those atoms.", "Electrons between the atoms, as in an electride, count as an atom's unless the density has a maximum there."], "structure": {"cell": {"a": 5.178, "b": 8.627, "c": 4.083}, "sites": [["Lu", "2a", 0, 0, 0], ["Cu", "2c", 0.5, 0, 0.5], ["Cu", "4i", 0, 0.3365, 0], ["Al", "4f", 0.25, 0.25, 0.5]], "relaxed_in": "r²SCAN", "starting_structure": "a guess, made by putting other elements into another crystal's structure, and relaxing or resizing it with learned potentials"}, "values": {"mean_charges_e": {"Lu": 1.64, "Cu": -1.19, "Al": 0.96}, "charges_of_unlike_sites_e": {"Cu1": -1.12, "Cu2": -1.23}, "mean_basin_volumes_Å3": {"Lu": 15.1, "Cu": 17.7, "Al": 11.5}}, "ground_state": {"method": "r²SCAN", "program": "our DFT code", "energy_above_hull_meV_per_atom": 0, "magnetic_order": "none"}, "run_times": {"this_property": ["Our DFT code, r²SCAN single point with Bader charges (6 atoms, 1,000 k-points): 31 s on 4 vCPUs (AMD EPYC)."]}}